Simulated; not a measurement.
{"series": "Local modes of N_O in α-quartz SiO₂, by charge", "what_changes": "the charge", "about": "These values are gathered from the members' own records, and the series may have further members that aren't given here. A pair of members is compared in the methods that have both. The methods disagree on it if two put it in opposite orders, each by more than any stated margin, and it's otherwise too close to tell if one is within that margin. Signs are counted likewise. A percentage is null where the mean size is within the margin. Agreement between methods doesn't show that they're right.", "quantities": [{"quantity": "the harmonic wavenumber of the highest local vibrational mode of the defect's light atoms and their neighbours, in cm⁻¹", "methods_and_checks": ["Plane-wave PAW DFT in VASP, by finite displacements, in cells of 64 to 224 sites. Each method relaxes the defect itself, on one fixed lattice. A mode counts as local only outside the host's phonon bands, so a defect with none may still vibrate faster than one whose mode lies in a gap between them. Another method's value is for the mode that is highest in r²SCAN, though it may not be that method's own highest. It's r²SCAN's value times their ratio, which may be from a smaller cell or fewer k-points. A small v is a vacancy. For modes of heavier atoms, r²SCAN passed a check against 45 measured lines in semiconductors, with none in an oxide. It found no mode for one. Its harmonic values of the rest were 2.0% off on average and 9% at worst, and its changes between defects in one host were 8% off, with the right sign in 269 of the 270 that were over 3%. HSE06 was about 2% off, and PBEsol and RPBE 3 to 4% too low."], "members": [{"member": "-1", "note": "In r²SCAN it lies 7% above the host's phonon bands. The light atom with the largest share is N (74%), which is nearest to Si at 1.61 Å and Si at 1.62 Å.", "r²SCAN": 1318.0, "HSE06": 1336.0, "PBEsol": 1283.0, "RPBE": 1277.0}, {"member": "0", "note": "In r²SCAN no such mode was found."}, {"member": "+1", "note": "In r²SCAN it lies in the gap between the host's phonon bands, from 861 to 1062 cm⁻¹, but so near them that the longest longitudinal optical waves, which the cell lacks, may reach it. The light atom with the largest share is N (77%), which is nearest to Si at 1.79 Å and Si at 1.79 Å.", "r²SCAN": 898.0, "HSE06": 874.0, "PBEsol": 947.0, "RPBE": 920.0}], "agreement": {"margin": 10.0, "all methods": {"on_each_member's_sign": {"agree": 2, "disagree": 0}, "on_each_pair's_order": {"agree": 1, "disagree": 0}}, "HSE06 against r²SCAN": {"on_each_member's_sign": {"agree": 2, "disagree": 0}, "on_each_pair's_order": {"agree": 1, "disagree": 0}, "mean_difference": -3.0, "mean_absolute_difference_as_percent_of_the_mean_size": 1.9, "mean_absolute_difference_in_changes_between_members_as_percent_of_their_mean_size": 10.0}, "PBEsol against r²SCAN": {"on_each_member's_sign": {"agree": 2, "disagree": 0}, "on_each_pair's_order": {"agree": 1, "disagree": 0}, "mean_difference": 7.0, "mean_absolute_difference_as_percent_of_the_mean_size": 3.8, "mean_absolute_difference_in_changes_between_members_as_percent_of_their_mean_size": 20.0}, "RPBE against r²SCAN": {"on_each_member's_sign": {"agree": 2, "disagree": 0}, "on_each_pair's_order": {"agree": 1, "disagree": 0}, "mean_difference": -9.5, "mean_absolute_difference_as_percent_of_the_mean_size": 2.8, "mean_absolute_difference_in_changes_between_members_as_percent_of_their_mean_size": 15.0}}}]}